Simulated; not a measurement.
{"formula": "RaSrI4", "space_group": "R-3m", "property": "Bader charges", "method": {"name": "r²SCAN+rVV10, with Bader's analysis of the density", "program": "our DFT code", "known_error": "In our tests on over 100 crystals, our DFT code's and VASP's mean charges of an element differed by 0.01 e in the median, and by about 0.3 e at most, in perchlorates, where our DFT code's match a calculation with all the electrons."}, "notes": ["A Bader charge is not an oxidation state: in a salt it's usually smaller, and in an alloy it also counts how the atoms share the space.", "Our own script averages the atoms' charges, and gives any maximum of the density on a bond between two like atoms of a non-metal or metalloid to those atoms.", "The values leave out spin–orbit coupling.", "The remaining notes are on the crystal's structure and ground state.", "Nearly all the compounds of Ra from which the hull is built are copies of like elements' compounds, so a missing competing phase is likelier than usual.", "The gap of a halide in r²SCAN+rVV10 is typically 25 to 35% too narrow, by our tests."], "values": {"mean_charges_e": {"Ra": 1.56, "Sr": 1.6, "I": -0.79}, "mean_basin_volumes_Å3": {"Ra": 33.1, "Sr": 21.6, "I": 52.0}}, "structure": {"cell": {"a": 5.817, "c": 28.191}, "sites": [["Ra", "3a", 0, 0, 0], ["Sr", "3b", 0, 0, 0.5], ["I", "6c", 0, 0, 0.1297], ["I", "6c", 0, 0, 0.3795]], "relaxed_in": "r²SCAN+rVV10", "starting_structure": "a guess, made by putting other elements into another crystal's structure, with its cell estimated from like compounds, by learned potentials and a fit to DFT's volumes"}, "ground_state": {"method": "r²SCAN+rVV10", "program": "our DFT code", "energy_above_hull_meV_per_atom": 53, "magnetic_order": "none"}, "notes_on_the_results": {"notes": ["The basins leave out 5% of the cell, where the density is under 0.001 electrons per bohr³."]}, "run_times": {"this_property": ["Our DFT code, r²SCAN+rVV10 single point with Bader charges (6 atoms, 196 k-points): 32 s on 4 vCPUs (Intel Xeon)."]}}